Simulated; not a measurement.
{"formula": "Ca2HfS4", "space_group": "Cmmm", "property": "lattice thermal conductivity", "of": {"temperature_K": 300}, "method": {"name": "the phonons' Boltzmann equation with three-phonon, four-phonon and isotope scattering, and wave-like tunnelling between branches, on forces from r²SCAN", "program": "The DFT code, phono3py 4.13 and FourPhonon 1.3, with our own scripts for the force constants", "known_error": "In our test of r²SCAN near 300 K on 44 crystals that are bonded in three dimensions, it lay typically 13% above single crystals' measured values and 50% above polycrystals', and one in ten was off by a factor of 2."}, "notes": ["The crystal is taken as perfectly ordered, and any mixing of its elements on one kind of site, as in a solid solution, would usually lower the conductivity, and greatly if their masses differ widely.", "The conductivity is a mean over directions, for the perfect lattice as it is at 0 K, whether or not that survives to this temperature.", "The force constants were fitted to the forces in 148 randomly displaced supercells, with Born charges found by perturbation theory with r²SCAN.", "The strongest bonds set the cubic forces' share, which says little of a loosely held atom.", "The carriers' medians are weighted by the heat that each mode carries, and that of the free path needn't be the product of the other two. These medians follow whichever modes still carry the heat, so more scattering can raise them.", "The carriers' speed along a direction is only its part that way, and the figures that name no direction are of the mean.", "Branches are counted from the lowest at each wavevector.", "The phonons' mesh has 1,530 wavevectors, and a listed mode's share of the heat is that of all its equivalent wavevectors together. The modes nearest Γ also stand for the longer waves that the mesh misses, so their shares, and those of the lowest frequencies, depend on the mesh.", "Tunnelling between branches is in the conductivity, and is left out of the shares of the heat and of the medians.", "An element's sites are numbered in the order in which the structure lists them.", "Wavevectors q are in the reciprocal axes of the conventional cell. After ≡ comes the shortest equivalent one.", "The values leave out spin–orbit coupling.", "The remaining notes are on the crystal's structure and ground state.", "The gap in r²SCAN is typically 20 to 30% too narrow, by our tests."], "structure": {"cell": {"a": 8.13, "b": 11.184, "c": 3.828}, "sites": [["Ca", "4e", 0.25, 0.25, 0], ["Hf", "2c", 0.5, 0, 0.5], ["S", "4g", 0.286, 0, 0], ["S", "4j", 0, 0.2713, 0.5]], "relaxed_in": "r²SCAN", "starting_structure": "a guess, made by putting other elements into another crystal's structure, and relaxing or resizing it with learned potentials"}, "values": {"conductivity_W_per_m_K": 5.7, "conductivity_by_axis_W_per_m_K": {"a": 4.3, "b": 4.0, "c": 8.8}, "isotopically_pure_conductivity_W_per_m_K": 5.8, "conductivity_in_100_nm_grains_W_per_m_K": 4.0, "conductivity_by_axis_within_one_100_nm_grain_W_per_m_K": {"a": 3.0, "b": 2.6, "c": 6.2}, "frequency_below_which_heat_is_carried_in_100_nm_grains_cm-1": {"50%": 89, "90%": 193}, "percent_of_heat_by_the_lowest_three_branches_in_100_nm_grains": 53, "lattice_thermal_diffusivity_mm2_per_s": 3.8, "isochoric_heat_capacity_MJ_per_m3_K": 1.52, "heat_carriers": {"median_free_path_nm": 23, "median_speed_km_per_s": 2.7, "median_lifetime_ps": 10, "percent_of_heat_capacity_that_carries_half_the_heat": 2.8}, "heat_carriers_along_the_best_direction": {"median_speed_km_per_s": 2.3, "median_lifetime_ps": 9.2, "percent_of_heat_capacity_that_carries_half_the_heat": 2.0}, "heat_carriers_along_the_worst_direction": {"median_speed_km_per_s": 1.9, "median_lifetime_ps": 13, "percent_of_heat_capacity_that_carries_half_the_heat": 0.8}, "frequency_below_which_heat_is_carried_cm-1": {"50%": 63, "90%": 176}, "percent_of_heat_by_frequency_cm-1": {"0 to 25": 14, "25 to 50": 25, "50 to 75": 17, "75 to 100": 13, "100 to 125": 9, "125 to 150": 7, "150 to 175": 5, "175 to 200": 4, "200 to 225": 2, "over 225": 4}, "percent_of_heat_by_branch": {"1": 21, "2": 21, "3": 24, "4": 6, "5": 9, "6": 5, "7 to 21": 14}, "modes_that_carry_the_most_heat": [{"branch": 1, "at": "q = (0, 0, 1/17)", "equivalent_wavevectors": 2, "frequency_cm-1": 14, "speed_km_per_s": 2.8, "lifetime_ps": 320, "percent_of_heat": 2.5}, {"branch": 1, "at": "q = (1/9, 0, 0)", "equivalent_wavevectors": 2, "frequency_cm-1": 13, "speed_km_per_s": 2.8, "lifetime_ps": 300, "percent_of_heat": 1.9}, {"branch": 1, "at": "q = (1/9, 0, 1/17)", "equivalent_wavevectors": 4, "frequency_cm-1": 19, "speed_km_per_s": 2.7, "lifetime_ps": 160, "percent_of_heat": 1.9}, {"branch": 2, "at": "q = (0, 1/5, 0)", "equivalent_wavevectors": 2, "frequency_cm-1": 17, "speed_km_per_s": 2.7, "lifetime_ps": 200, "percent_of_heat": 1.8}, {"branch": 3, "at": "q = (0, 0, 1/17)", "equivalent_wavevectors": 2, "frequency_cm-1": 29, "speed_km_per_s": 5.5, "lifetime_ps": 57, "percent_of_heat": 1.8}, {"branch": 3, "at": "q = (0, 1/5, 1/17)", "equivalent_wavevectors": 4, "frequency_cm-1": 39, "speed_km_per_s": 4.7, "lifetime_ps": 41, "percent_of_heat": 1.7}, {"branch": 1, "at": "q = (0, 1/5, 0)", "equivalent_wavevectors": 2, "frequency_cm-1": 17, "speed_km_per_s": 2.7, "lifetime_ps": 180, "percent_of_heat": 1.6}, {"branch": 3, "at": "q = (1/9, 1/5, 1/17)", "equivalent_wavevectors": 8, "frequency_cm-1": 44, "speed_km_per_s": 4.3, "lifetime_ps": 25, "percent_of_heat": 1.5}], "heat_capacity_weighted_anharmonic_linewidth_percent_of_frequency": 1.8, "cubic_forces_at_classical_thermal_displacements_percent_of_harmonic": 19, "four_phonon_percent_of_heat_carrying_phonons_scattering": 5, "tunnelling_percent_of_conductivity": 3}, "ground_state": {"method": "r²SCAN", "program": "dft", "energy_above_hull_meV_per_atom": 4, "magnetic_order": "none"}, "notes_on_the_results": {"notes": ["The conductivity would be 6% higher without four-phonon scattering, and unchanged in the relaxation-time approximation.", "Our own correction for the longest sound waves, which phono3py's mesh samples poorly, gives 9% of the conductivity.", "The grains' walls are taken to scatter every phonon. The conductivity in grains includes 0.18 W/(m K) of tunnelling, which was calculated again with the walls' scattering added to the modes' widths. The values by axis within one grain include tunnelling.", "Tunnelling isn't calculated again for the mean values without four-phonon scattering and with one isotope of each element, but is held at 0.18 W/(m K).", "By the fitted force constants, the lowest optical mode at Γ is 82 cm⁻¹, moving the atoms mostly along c, with 51% of its kinetic energy on Hf, 29% on Ca and 20% on S (17% on S2); and the lowest mode of the waves that double the cell, at the zone-boundary point q = (1, 0, 0) ≡ (0, 1, 0), is 29 cm⁻¹, with 63% of its kinetic energy on Ca and 37% on S (26% on S2 and 11% on S1). Under 40 cm⁻¹ the fit can be off by tens of cm⁻¹, and can hide a weak instability. A mode can be low because its atoms are heavy, so these shares needn't show which atom is held most loosely.", "A separate calculation of its harmonic spectrum, by frozen waves, found no imaginary mode at its own wavevectors."]}, "run_times": {"this_property": ["Drawing of randomly displaced supercells: 1 s on 4 vCPUs (AMD EPYC).", "r²SCAN single point, 44 runs: from 9 s (35 atoms, 10 k-points) to 29 s (35 atoms, 32 k-points) on 16 vCPUs (AMD EPYC), summing to 8.7 min.", "r²SCAN single point, 108 runs: from 5 s (21 atoms, 2×2×2 k-mesh) to 29 s (35 atoms, 2×2×2 k-mesh) on 4 vCPUs (AMD EPYC), summing to 30 min.", "r²SCAN DFPT permittivity and Born charges with their ground state (7 atoms, 105 k-points, further k-points of its own for the field's response): 18 s on 16 vCPUs (AMD EPYC).", "phono3py and FourPhonon, phonon Boltzmann transport with three-phonon scattering and randomly sampled four-phonon processes, after a fit of force constants to given forces (7 atoms, 1,530 three-phonon q-points): 3.3 min on 16 vCPUs (Intel Xeon).", "Together these used 5.3 vCPU-hours."]}}